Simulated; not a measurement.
{"series": "Paramagnetic pairs with Si on a site of Al in α-Al₂O₃, at the charge -1", "what_changes": "its partner (a small v is a vacancy)", "about": "These values are gathered from the members' own records, and the series may have further members that aren't given here. A pair of members is compared in the methods that have both. The methods disagree on it if two put it in opposite orders, each by more than any stated margin, and it's otherwise too close to tell if one is within that margin. Signs are counted likewise. A percentage is null where the mean size is within the margin. Agreement between methods doesn't show that they're right.", "quantities": [{"quantity": "the principal hyperfine coupling of ²⁷Al, for the shell and along the axis where it's largest in HSE06, in MHz", "methods_and_checks": ["These are calculated by DFT in VASP, in HSE06, a dielectric-dependent PBE0, r²SCAN and PBEsol, all at HSE06's static structure, with no spin–orbit coupling. Even in the hybrids, a small isotropic part can be off by tens of per cent or more for that reason, as each record's tests on radicals show. Each cell has one k-point. For the same spin density a coupling goes as 1/S. Against measured couplings, HSE06's median error in size was 7% for nuclei other than transition-metal guests' own, which passed our check, and 39% for those, which missed it: d³ and d⁵ ions were too small, and the d⁷ and d⁸ ions of Co, Ni and Cu too large."], "members": [{"member": "C_Al, S = 1/2", "HSE06": 22.8, "DD-PBE0": 21.5, "r²SCAN": 24.4, "PBEsol": 29.5}, {"member": "Ca_Al, S = 1/2", "note": "never the lowest charge", "HSE06": 31.7, "DD-PBE0": 29.0, "r²SCAN": 33.3, "PBEsol": 44.3}, {"member": "Cl_O, S = 1/2", "HSE06": 108.0, "DD-PBE0": 105.0, "r²SCAN": 101.0, "PBEsol": 122.0}, {"member": "Ge_Al, S = 1/2", "note": "never the lowest charge", "HSE06": 51.2, "DD-PBE0": 46.6, "r²SCAN": 53.5, "PBEsol": 75.8}, {"member": "H_i, S = 1/2", "HSE06": 9.52, "DD-PBE0": 8.68, "r²SCAN": 10.3, "PBEsol": 14.2}, {"member": "Hf_Al, S = 1/2", "note": "never the lowest charge", "HSE06": 10.6, "DD-PBE0": 9.4, "r²SCAN": 11.4, "PBEsol": 17.7}, {"member": "Mg_Al, S = 1/2", "note": "never the lowest charge", "HSE06": 23.1, "DD-PBE0": 21.1, "r²SCAN": 24.4, "PBEsol": 33.5}, {"member": "N_O, S = 1/2", "note": "never the lowest charge", "HSE06": 24.5, "DD-PBE0": 22.3, "r²SCAN": 26.3, "PBEsol": 36.3}, {"member": "Si_Al, S = 1/2", "note": "never the lowest charge", "HSE06": 9.39, "DD-PBE0": 8.6, "r²SCAN": 10.1, "PBEsol": 13.5}, {"member": "Zn_Al, S = 1/2", "note": "never the lowest charge", "HSE06": 20.4, "DD-PBE0": 18.5, "r²SCAN": 21.9, "PBEsol": 30.4}, {"member": "Zr_Al, S = 1/2", "note": "a small coupling of Zr is rough; the PAW file's error in its metal's a is large; never the lowest charge", "HSE06": 29.1, "DD-PBE0": 26.9, "r²SCAN": 33.3, "PBEsol": 47.7}, {"member": "v_Al, S = 1/2", "HSE06": -25.8, "DD-PBE0": -26.2, "r²SCAN": -23.8, "PBEsol": -19.3}], "agreement": {"margin": 1.0, "all methods": {"on_each_member's_sign": {"agree": 12, "disagree": 0}, "on_each_pair's_order": {"agree": 59, "disagree": 1, "too_close_to_tell": 6}}, "DD-PBE0 against HSE06": {"on_each_member's_sign": {"agree": 12, "disagree": 0}, "on_each_pair's_order": {"agree": 61, "disagree": 0, "too_close_to_tell": 5}, "mean_difference": -1.93, "mean_absolute_difference_as_percent_of_the_mean_size": 6.3, "mean_absolute_difference_in_changes_between_members_as_percent_of_their_mean_size": 4.1}, "r²SCAN against HSE06": {"on_each_member's_sign": {"agree": 12, "disagree": 0}, "on_each_pair's_order": {"agree": 63, "disagree": 0, "too_close_to_tell": 3}, "mean_difference": 0.966, "mean_absolute_difference_as_percent_of_the_mean_size": 7.0, "mean_absolute_difference_in_changes_between_members_as_percent_of_their_mean_size": 7.2}, "PBEsol against HSE06": {"on_each_member's_sign": {"agree": 12, "disagree": 0}, "on_each_pair's_order": {"agree": 62, "disagree": 1, "too_close_to_tell": 3}, "mean_difference": 10.9, "mean_absolute_difference_as_percent_of_the_mean_size": 35.8, "mean_absolute_difference_in_changes_between_members_as_percent_of_their_mean_size": 21.2}}}, {"quantity": "the principal hyperfine coupling of ¹⁷O, for the shell and along the axis where it's largest in HSE06, in MHz", "methods_and_checks": ["These are calculated by DFT in VASP, in HSE06, a dielectric-dependent PBE0, r²SCAN and PBEsol, all at HSE06's static structure, with no spin–orbit coupling. Even in the hybrids, a small isotropic part can be off by tens of per cent or more for that reason, as each record's tests on radicals show. Each cell has one k-point. For the same spin density a coupling goes as 1/S. Against measured couplings, HSE06's median error in size was 7% for nuclei other than transition-metal guests' own, which passed our check, and 39% for those, which missed it: d³ and d⁵ ions were too small, and the d⁷ and d⁸ ions of Co, Ni and Cu too large."], "members": [{"member": "C_Al, S = 1/2", "HSE06": -106.0, "DD-PBE0": -106.0, "r²SCAN": -110.0, "PBEsol": -107.0}, {"member": "Ca_Al, S = 1/2", "note": "never the lowest charge", "HSE06": -157.0, "DD-PBE0": -160.0, "r²SCAN": -165.0, "PBEsol": -149.0}, {"member": "Cl_O, S = 1/2", "HSE06": -73.1, "DD-PBE0": -75.2, "r²SCAN": -80.5, "PBEsol": -66.2}, {"member": "Ge_Al, S = 1/2", "note": "never the lowest charge", "HSE06": -66.6, "DD-PBE0": -66.1, "r²SCAN": -70.1, "PBEsol": -71.9}, {"member": "H_i, S = 1/2", "HSE06": -121.0, "DD-PBE0": -122.0, "r²SCAN": -123.0, "PBEsol": -119.0}, {"member": "Hf_Al, S = 1/2", "note": "never the lowest charge", "HSE06": -118.0, "DD-PBE0": -120.0, "r²SCAN": -123.0, "PBEsol": -109.0}, {"member": "Mg_Al, S = 1/2", "note": "never the lowest charge", "HSE06": -135.0, "DD-PBE0": -137.0, "r²SCAN": -141.0, "PBEsol": -128.0}, {"member": "N_O, S = 1/2", "note": "never the lowest charge", "HSE06": -126.0, "DD-PBE0": -128.0, "r²SCAN": -133.0, "PBEsol": -122.0}, {"member": "Si_Al, S = 1/2", "note": "never the lowest charge", "HSE06": -91.5, "DD-PBE0": -93.0, "r²SCAN": -93.6, "PBEsol": -86.9}, {"member": "Zn_Al, S = 1/2", "note": "never the lowest charge", "HSE06": -138.0, "DD-PBE0": -140.0, "r²SCAN": -145.0, "PBEsol": -129.0}, {"member": "Zr_Al, S = 1/2", "note": "a small coupling of Zr is rough; the PAW file's error in its metal's a is large; never the lowest charge", "HSE06": -21.1, "DD-PBE0": -19.2, "r²SCAN": -27.8, "PBEsol": -38.6}, {"member": "v_Al, S = 1/2", "HSE06": -302.0, "DD-PBE0": -320.0, "r²SCAN": -313.0, "PBEsol": -196.0}], "agreement": {"margin": 1.0, "all methods": {"on_each_member's_sign": {"agree": 12, "disagree": 0}, "on_each_pair's_order": {"agree": 63, "disagree": 1, "too_close_to_tell": 2}}, "DD-PBE0 against HSE06": {"on_each_member's_sign": {"agree": 12, "disagree": 0}, "on_each_pair's_order": {"agree": 66, "disagree": 0}, "mean_difference": -2.6, "mean_absolute_difference_as_percent_of_the_mean_size": 2.5, "mean_absolute_difference_in_changes_between_members_as_percent_of_their_mean_size": 5.9}, "r²SCAN against HSE06": {"on_each_member's_sign": {"agree": 12, "disagree": 0}, "on_each_pair's_order": {"agree": 65, "disagree": 0, "too_close_to_tell": 1}, "mean_difference": -5.81, "mean_absolute_difference_as_percent_of_the_mean_size": 4.8, "mean_absolute_difference_in_changes_between_members_as_percent_of_their_mean_size": 4.3}, "PBEsol against HSE06": {"on_each_member's_sign": {"agree": 12, "disagree": 0}, "on_each_pair's_order": {"agree": 64, "disagree": 1, "too_close_to_tell": 1}, "mean_difference": 11.1, "mean_absolute_difference_as_percent_of_the_mean_size": 12.4, "mean_absolute_difference_in_changes_between_members_as_percent_of_their_mean_size": 34.5}}}]}